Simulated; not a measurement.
{"formula": "Y3GaS", "space_group": "Cmcm", "property": "magnetic ground state among collinear orders", "method": {"name": "r²SCAN+rVV10", "program": "dft", "known_error": "On metals with no moment on V to Ni or in an f shell in our tests, it told rightly whether a magnet has a net moment or is an antiferromagnet in 4 of 7, gave moments to 7 of 18 that have no magnetic order, and made weak magnets' moments several times too large. Its competing phases and elements may have used any of our builds. Put on one zero, their energies agreed within 0.13 meV per atom in nine of ten, but about one magnetic run in fifty ended in another state."}, "notes": ["The moments are spins alone, and a site's is that within a sphere whose radius is about 0.4 of its atom's shortest bond.", "A label such as Y2 counts that element's sites, in the structure's order.", "The polarisation is averaged over about 0.1 eV."], "caution": "Some of these results are doubtful; see the notes after them.", "structure": {"cell": {"a": 3.901, "b": 12.74, "c": 9.992}, "sites": [["Y", "4c", 0, 0.0711, 0.25], ["Y", "8f", 0, 0.3589, 0.0641], ["Ga", "4c", 0, 0.7467, 0.25], ["S", "4a", 0, 0, 0]], "relaxed_in": "r²SCAN+rVV10", "starting_structure": "a guess, made by putting other elements into another crystal's structure, and relaxing or resizing it with learned potentials"}, "values": {"magnetic_order": "ferromagnetic", "kind_of_order_is_decided_in_this_method": true, "net_moment_μB_per_formula_unit": 0.56, "magnetisation_T": 0.052, "site_moments_μB": {"Y2": 0.08}, "spin_polarisation_at_fermi_level_percent": 20, "list_of_orders": [{"order": "parallel spins", "energy_meV_per_magnetic_atom": 0}, {"order": "no moments", "energy_meV_per_magnetic_atom": 9.4}]}, "ground_state": {"method": "r²SCAN+rVV10", "program": "dft", "energy_above_hull_meV_per_atom": 9}, "notes_on_the_results": {"notes": ["By their coarse meshes of k-points, the list's energies can be several meV off.", "The pairs that S bridges at over 140° are Y–S–Y at 5.46 Å (180°). DFT often gives a metal weak moments that the real one lacks, so this one's may not be real.", "This is the lowest state found from seven collinear starts. The list's distances and energies, per magnetic atom, are from rougher runs with fewer k-points, on the structure relaxed from parallel spins. With the two compared states relaxed and with the full k-points, the best other state lies 7.1 meV per magnetic atom higher. Most of the moment lies outside the spheres of the atoms that count as magnetic, so these energies aren't couplings between those atoms' spins. The atoms that count as magnetic here are 2/3 of the Y."]}}